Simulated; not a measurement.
{"property": "nucleation of a metal on a surface: a small cluster, flat against heaped", "metal": "Bi", "atoms": 5, "substrate": "Si(111), with one CH₃ on each top Si atom", "series": ["Bi clusters on Si(111), with one CH₃ on each top Si atom, by the number of atoms", "Clusters of 5 atoms on Si(111), with one CH₃ on each top Si atom, by the metal", "Clusters of 5 Bi atoms, by the substrate"], "slab": "The slab was cut from the bulk crystal, with 3 bilayers and an H-capped back. The lowest bilayer and its H are held. Its cell has 99 atoms. A cluster on top may be only metastable, and bindings can't be compared between metals here.", "method": "Plane-wave PAW DFT, with a dipole correction, a 2×2 k-mesh and 0.03 eV of Gaussian smearing, from which the energies are extrapolated to none. r²SCAN+rVV10 (cutoff 510 eV) chose the structures. PBEsol (510 eV) and rev-vdW-DF2 (510 eV) relaxed those again wherever they give a value, with no wider search. All are on r²SCAN+rVV10's lattice. In the DFT code each final energy had a search for lower electronic states with collinear spins, which doesn't try every magnetic order. There is no spin–orbit, zero-point or thermal term, and no vibrations were calculated. The free atom is in each method's lowest state, which needn't be the real atom's.", "search": "The learned potentials PET-MAD-S v1.6.0 and PET-OMat-S v1.0.0 (with D3) and a third one relaxed 506 random, grown and altered starts, and any that split or came within 4.3 Å of its periodic image was dropped. r²SCAN+rVV10 at 450 eV on a 1×1 k-mesh shifted off Γ began to relax 16 of their low structures, and went on with 7, of which 4 had the full settings. A potential also chose some of the relaxations' steps, but every structure here ends on DFT's own forces (at most 0.06 eV/Å, or 0.08 in the other relaxed methods).", "definitions": "A cluster is heaped if an atom sits on top of others, or stands over 1.2 Å above one and clearly further from the slab, so an upright one counts. Any other is called flat, and can be tilted, puckered or even three-dimensional. Either may be a saddle. One under which a bond of the slab has parted counts apart, as reacted. Reactions, alloying and defects weren't searched for. But for their difference, the energies are of the lower of flat and heaped, and a positive binding is a gain.", "known_errors": "This method missed our own marks against measurements. In r²SCAN+rVV10, dimers' binding on metals had a median error of 47% (0.09 eV; always guessing the measured median gives 34%), too strong in 6 of 14, with the right sign in 10 of 11 changes over 0.1 eV. Lone atoms' binding, nearly all on metals, had a median error of 26% (0.53 eV; always guessing the measured median gives 15%), too strong in 21 of 26, with the right sign in 48 of 62 changes over 0.1 eV. Whether the flat cluster of six is the lower gave the observed wetting in 50 of 59 pairs, and wrongly said 'wets' in 9 and 'does not wet' in 0, while guessing that metals alone are wetted gets 50. No nitride, silica or passivated face was among these. A search of twice the effort from another seed, on 25 random pairs of this sort, ended over 0.1 eV lower for 8 of 129 structures and as much higher for 1 (by at most 1.2 eV, or 11% of that one's binding against free atoms). It found 6 forms that the first hadn't, and missed 3. With a denser mesh (and a metal one layer thicker) or a wider sheet, the binding per atom of 12 clusters of four against free atoms moved by at most 0.09 eV (2%). Heaped less flat moved by at most 0.11 eV (10% of its mean size), but for one case whose new search missed the lowest heap, by 2.0 eV.", "energies_eV": {"heaped less flat, for the whole cluster (positive if flat is lower)": {"r²SCAN+rVV10": -0.99, "PBEsol": -1.04, "rev-vdW-DF2": -0.83}, "binding per atom, against lone adatoms": {"r²SCAN+rVV10": 1.79, "PBEsol": 2.23, "rev-vdW-DF2": 2.04}, "binding of the last atom, against a lone adatom": {"r²SCAN+rVV10": 1.28, "PBEsol": 1.64, "rev-vdW-DF2": 1.49}, "binding per atom, against free atoms": {"r²SCAN+rVV10": 1.95, "PBEsol": 2.28, "rev-vdW-DF2": 2.2}, "binding against two clusters, of 3 and 2 atoms": {"r²SCAN+rVV10": 2.41, "PBEsol": 2.6, "rev-vdW-DF2": 2.24}}, "agreement_on_the_sign": {"heaped less flat, for the whole cluster (positive if flat is lower)": "all 3 methods agree", "binding per atom, against lone adatoms": "all 3 methods agree"}, "structures_in_r²SCAN+rVV10": {"surface_cell_ang": [[11.53, 0.0], [-5.77, 9.99]], "flat": {"shape": "planar", "raised_atoms": 0, "distances_between_neighbours_ang": [2.83, 2.83, 2.89, 2.89, 2.95], "each_atom's_nearest_in_the_slab_ang": ["H 3.44", "H 3.58", "H 3.41", "H 3.48", "H 3.42"], "heights_over_the_clean_slab's_highest_atom_but_H_ang": [3.69, 3.73, 3.72, 3.67, 3.67], "largest_move_of_a_slab_atom_but_H_ang": 0.02, "bader_charge_e": -0.05, "atoms'_Hirshfeld_moments_muB": [0.4, 0.4, -0.2, 0.5, -0.3], "moment_of_the_cell_muB": 0.8, "work_function_eV": 4.66, "binding_within_the_cluster_lifted_off_and_frozen_eV": 8.03, "binding_of_that_frozen_cluster_to_the_slab_eV": 0.71, "distance_to_its_periodic_image_ang": 6.9, "atoms_from_its_middle_ang": ["Bi -0.73 -2.33 0.00", "Bi -2.44 0.06 0.03", "Bi -0.77 2.34 0.02", "Bi 1.97 1.41 -0.02", "Bi 1.97 -1.48 -0.03"], "nearest_slab_atoms_ang": ["H -1.48 2.48 -3.31", "H 2.17 -2.41 -3.31", "H -1.66 -2.40 -3.31", "H 2.37 2.48 -3.31", "H -1.17 -0.15 -3.31", "H -3.39 -0.84 -3.31", "H 2.67 -0.13 -3.30", "H -3.58 0.91 -3.30", "H 0.46 -0.83 -3.31", "H 0.75 3.18 -3.30", "H 0.23 0.92 -3.30", "H 0.75 -3.46 -3.30", "H -1.47 -4.16 -3.30"]}, "heaped": {"shape": "three-dimensional", "raised_atoms": 1, "distances_between_neighbours_ang": [2.96, 3.0, 3.0, 3.02, 3.02, 3.03, 3.03], "each_atom's_nearest_in_the_slab_ang": ["H 3.77", "H 3.26", "H 3.71", "H 5.72", "H 3.27"], "heights_over_the_clean_slab's_highest_atom_but_H_ang": [4.02, 3.27, 4.01, 6.03, 3.4], "largest_move_of_a_slab_atom_but_H_ang": 0.04, "bader_charge_e": 0.07, "atoms'_Hirshfeld_moments_muB": [-0.1, 0.1, -0.1, 0.2, 0.8], "moment_of_the_cell_muB": 1.0, "highest_filled_and_lowest_empty_level_on_the_mesh_from_the_vacuum_eV": [-4.03, -3.08], "binding_within_the_cluster_lifted_off_and_frozen_eV": 9.17, "binding_of_that_frozen_cluster_to_the_slab_eV": 0.56, "distance_to_its_periodic_image_ang": 7.6, "atoms_from_its_middle_ang": ["Bi 0.83 -1.81 -0.12", "Bi 1.66 1.00 -0.88", "Bi -1.21 1.58 -0.14", "Bi 0.75 0.46 1.89", "Bi -2.04 -1.24 -0.75"], "nearest_slab_atoms_ang": ["H 2.30 2.35 -3.78", "H -1.26 -0.31 -3.79", "H 2.57 -0.28 -3.77", "H -1.76 -2.55 -3.76", "H 0.11 0.80 -3.78", "H -3.48 -0.97 -3.76", "H 0.67 3.03 -3.75", "H 3.99 0.78 -3.75", "H -1.57 2.34 -3.75", "H 0.38 -0.94 -3.77"]}}, "lone_adatom": {"binding_against_the_free_atom_eV": {"r²SCAN+rVV10": 0.16, "PBEsol": 0.05, "rev-vdW-DF2": 0.16}, "in_r²SCAN+rVV10": {"each_atom's_nearest_in_the_slab_ang": ["H 3.44"], "heights_over_the_clean_slab's_highest_atom_but_H_ang": [3.46], "largest_move_of_a_slab_atom_but_H_ang": 0.01, "bader_charge_e": 0.03, "atoms'_Hirshfeld_moments_muB": [2.8], "moment_of_the_cell_muB": 3.0, "highest_filled_and_lowest_empty_level_on_the_mesh_from_the_vacuum_eV": [-4.03, -2.8]}}, "free_atom's_unpaired_electrons": {"r²SCAN+rVV10": 3.0, "PBEsol": 3.0, "rev-vdW-DF2": 3.0, "HSE06+D3(BJ)": 3.0}, "clean_slab_in_r²SCAN+rVV10": {"band_edges_from_the_vacuum_on_a_3x3_mesh_through_Gamma_eV": [-3.96, -2.72]}, "other_runs": "Those of the lone adatom, the clean slab and the other references are in this pair's record of two atoms, and each smaller cluster's in its own.", "run_times": ["relaxations with a learned potential, and not DFT, 5 runs (104 atoms): 1 to 20 s each on one shared H100.", "search for a cluster's structures on the learned potential PET-MAD-S v1.6.0 (104 atoms): 564 s on 8 vCPUs (Intel Xeon).", "search for a cluster's structures on the learned potential PET-OMat-S v1.0.0 (104 atoms): 1,112 s on 8 vCPUs (AMD EPYC).", "r²SCAN+rVV10 points of a first look at a cluster, in the DFT code, 3 runs (104 atoms): 175 to 281 s each on 8 vCPUs (Intel Xeon).", "r²SCAN+rVV10 points of a first look at a cluster (first steps chosen on PET-MAD-S v1.6.0, corrected to them), in the DFT code, 7 runs (104 atoms): 95 to 338 s each on 8 vCPUs (AMD EPYC, AMD EPYC 9755, Intel Xeon).", "r²SCAN+rVV10 points of a first look at a cluster (first steps chosen on PET-OMat-S v1.0.0, corrected to them), in the DFT code, 6 runs (104 atoms): 79 to 246 s each on 8 vCPUs (AMD EPYC, Intel Xeon).", "r²SCAN+rVV10 points that relax a cluster (first steps chosen on PET-MAD-S v1.6.0, corrected to them), in the DFT code, 3 runs (104 atoms): 91 to 226 s each on 8 vCPUs (AMD EPYC, Intel Xeon).", "r²SCAN+rVV10 points that relax a cluster (first steps chosen on PET-OMat-S v1.0.0, corrected to them), in the DFT code, 2 runs (104 atoms): 57 to 77 s each on 8 vCPUs (Intel Xeon).", "r²SCAN+rVV10 points that relax a cluster, with the search for lower states (first steps chosen on PET-MAD-S v1.6.0, corrected to them), in the DFT code, 3 runs (104 atoms): 667 to 828 s each on 16 vCPUs (AMD EPYC, Intel Xeon).", "r²SCAN+rVV10 points that relax a cluster, with the search for lower states (first steps chosen on PET-OMat-S v1.0.0, corrected to them), in the DFT code (104 atoms): 314 s on 16 vCPUs (Intel Xeon).", "PBEsol points that relax a cluster, with the search for lower states (first steps chosen on PET-MAD-S v1.6.0, corrected to them), in the DFT code, 2 runs (104 atoms): 96 to 156 s each on 16 vCPUs (AMD EPYC).", "rev-vdW-DF2 points that relax a cluster, with the search for lower states (first steps chosen on PET-MAD-S v1.6.0, corrected to them), in the DFT code, 2 runs (104 atoms): 134 to 317 s each on 16 vCPUs (AMD EPYC, Intel Xeon).", "r²SCAN+rVV10 single points of a cluster lifted off its slab, with the search for lower states, in the DFT code, 2 runs (5 atoms): 138 to 635 s each on 8 vCPUs (AMD EPYC 9755, Intel Xeon)."]}